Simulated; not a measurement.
{"material": "Fm-3m PbSe(110) on P2₁/c As₂Se₃(010)", "family": "junctions of semiconductors and insulators", "design": {"substrate": "As2Se3", "film": "PbSe", "fit": 1}, "method": "One abrupt interface between two stoichiometric slabs in vacuum, at 0 K, with the film strained to the substrate. Indices are on the axes of each space group's standard setting. Each crystal was relaxed beforehand in r²SCAN+rVV10 in VASP. The learned potential PET-MAD ranked its faces and endings, and with D3 chose the arrangement, and but for magnetic metals and some other magnets set the film's thinning and inner displacements and each slab's far face, which DFT holds as they are. r²SCAN+rVV10 in our DFT code (PAW, 480 eV, dipole correction) relaxed up to 6 Å on each side of the interface, and the same atoms of each slab alone, for up to three pairs of endings. The values are those of the pair with the highest work of separation less the cost of its two cuts, which is the potential's. Band edges are those of the unstrained bulk crystals in HSE06, plus any spin–orbit shift, lined up by the atoms' potentials in each slab's middle, and followed to the interface along any field there. The spin–orbit shifts of PbSe are HSE06's own, on that build. They're how far the whole zone's edges move, against the mean potential, when the coupling is turned on. The spin–orbit shifts of As₂Se₃ are from r²SCAN in VASP.", "check_against_measurements": {"summary": "The valence offsets were compared with published measurements on 103 pairs, whatever face was measured, and the conduction offsets on 40, many of them derived from measured gaps. They were 0.91 and 0.93 eV off (root mean square). Half of the valence offsets were within 0.38 eV, but 19 missed by over 1 eV, and the worst by 3.9 eV. Sorted afterwards, those with a face that is said to be made neutral by a partly filled plane, or with a warning of a field, did no better than predicting no change, and those with a gap of over 6 eV were about 1.2 eV off. The work and the dipole are unchecked. About a fifth of the library was added after this comparison: most of its magnets, ordered alloys and semimetals, every crystal of over 24 atoms, and those with Pr, Nd or a noble gas.", "properties": {"valence offset": {"bar": "missed, with a mean error in a change of 0.92 eV, against a bar of 0.35 and 1.76 for predicting no change", "least_change_taken_as_resolved": "0.95 eV"}, "conduction offset": {"bar": "missed, with a mean error in a change of 0.70 eV, against a bar of 0.35 and 1.42 for predicting no change", "least_change_taken_as_resolved": "0.95 eV"}}}, "known_limit": "Our DFT code often warns that a k-mesh, which is shifted off Γ, lacks the crystal's symmetry. For 107 bulk crystals with that warning, the HSE06 gaps were within 0.1 eV of VASP's. Its effect on the slabs is untested.", "warnings": ["Nothing tests how far the two crystals would react in time, or whether this interface could be grown. Other faces, endings or oxygen contents can give very different values."], "caution": "Some of these results are doubtful; see the notes after them.", "substrate": {"formula": "As2Se3", "space_group": "P2_1/c", "lattice_lengths_A": [4.306, 9.982, 12.828], "face": "(010)", "cells_in_the_ending": 1, "outer_planes_before_relaxing": "Se₂, As₂Se at 1.0 Å, As₂Se at 2.2 Å, Se₂ at 3.0 Å", "on_the_relaxed_bare_face": "each element's outermost atom lies at a depth of 0.0 Å for Se and 0.8 Å for As", "hse06_gap_eV": 1.95, "r2scan_rvv10_gap_without_spin_orbit_coupling_eV": 1.47, "spin_orbit_coupling_included": true, "bare_ionisation_energy_eV": 5.66, "bare_electron_affinity_eV": 3.71}, "film": {"formula": "PbSe", "space_group": "Fm-3m", "lattice_lengths_A": [6.145, 6.145, 6.145], "face": "(110)", "cells_in_the_ending": 1, "outer_planes_before_relaxing": "PbSe, PbSe at 2.2 Å", "on_the_relaxed_bare_face": "each element's outermost atom lies at a depth of 0.0 Å for Se and 0.1 Å for Pb", "note": "The lattice lengths are the unstrained crystal's, and the bare levels the strained film's.", "hse06_gap_eV": 0.15, "r2scan_rvv10_gap_without_spin_orbit_coupling_eV": 0.57, "spin_orbit_coupling_included": true, "bare_ionisation_energy_eV": 4.68, "bare_electron_affinity_eV": 4.52}, "fit": "2 cells of PbSe(110) on 1 of As₂Se₃(010), with [1-10] along [100], in 52.2 Å² and 94 atoms; the film is strained by −0.6% and −1.6% in the plane and +1.0% along its normal", "values": {"valence_offset_eV": 1.16, "conduction_offset_eV": -0.63, "work_of_separation_J_per_m2": 0.39, "shortest_distance_across_A": 3.37, "interface_dipole_eV": 0.18, "alignment": "straddling (type I), with the lower conduction edge in PbSe and the higher valence edge in PbSe"}, "standard_errors": {}, "definitions": {"valence_offset_eV": "The film's valence edge less the substrate's.", "conduction_offset_eV": "The film's conduction edge less the substrate's.", "work_of_separation_J_per_m2": "The energy to part the interface into two relaxed slabs, with the film still strained.", "shortest_distance_across_A": "The shortest distance between an atom of the substrate and one of the film.", "interface_dipole_eV": "How far joining raises the film's levels against the substrate's, from where a common vacuum level puts them."}, "search": ["the learned potential PET-MAD, with D3's dispersion, relaxed 32 placings, and has a work of separation of 0.43 J/m² for this one", "As₂Se₃ ends, before relaxing and in one cell of its face, in Se₂, As₂Se at 1.0 Å, As₂Se at 2.2 Å, Se₂ at 3.0 Å", "PbSe ends, before relaxing and in one cell of its face, in PbSe, PbSe at 2.2 Å"], "other_endings": [], "bonding": "shortest distance across 3.37 Å (Se–As, the film's atom first); contacts within 1.17 times their covalent radii and 0.7 Å of both atoms' shortest: none", "structure": {"cell_A": [[4.306, 0.0, 0.0], [-0.109, 12.122, 0.0], [0.0, 0.0, 60.48]], "symbols": "Se Se As As Se Se As As Se Se Se Se As As Se Se As As Se Se Se Se As As Se Se As As Se Se Se Se As As Se Se As As Se Se Se Se As As Se Se As As Se Se Pb Se Pb Se Pb Se Pb Se Pb Se Pb Se Pb Se Pb Se Pb Se Pb Se Pb Se Pb Se Pb Se Pb Se Pb Se Pb Se Pb Se Pb Se Pb Se Pb Se Pb Se Pb Se", "substrate_atoms": 50, "positions_from_the_learned_potential_A": [[2.31, 10.37, 6.59], [2.38, 4.96, 6.75], [3.85, 12.05, 7.44], [3.94, 3.3, 7.58], [0.33, 7.64, 7.64], [2.53, 1.57, 8.58], [1.75, 9.35, 8.68], [1.75, 6.02, 8.79], [0.17, 11.0, 9.5], [0.22, 4.33, 9.68], [4.12, 7.92, 11.58], [4.18, 1.18, 11.86], [2.62, 6.2, 12.42], [2.61, 2.86, 12.64], [1.81, 10.65, 12.69], [4.01, 4.59, 13.65], [0.4, 8.92, 13.7], [0.52, 0.13, 13.91], [1.97, 7.25, 14.48], [2.02, 1.86, 14.76], [2.17, 10.26, 16.57], [2.23, 4.88, 16.85], [3.68, 11.99, 17.42], [3.8, 3.2, 17.63], [0.18, 7.53, 17.68], [2.39, 1.47, 18.64], [1.59, 9.26, 18.69], [1.58, 5.93, 18.91], [0.02, 10.94, 19.47], [0.07, 4.2, 19.75], [4.12, 7.92, 21.56], [4.18, 1.18, 21.84], [2.62, 6.2, 22.41], [2.61, 2.86, 22.62], [1.81, 10.65, 22.67], [4.01, 4.59, 23.63], [0.4, 8.92, 23.68], [0.52, 0.13, 23.9], [1.97, 7.25, 24.46], [2.02, 1.86, 24.74], [2.32, 10.34, 26.65], [2.35, 4.95, 26.8], [3.82, 12.06, 27.46], [3.89, 3.27, 27.59], [0.28, 7.65, 27.78], [2.49, 1.54, 28.6], [1.76, 9.31, 28.77], [1.7, 5.99, 28.86], [0.17, 11.01, 29.57], [0.2, 4.28, 29.71], [2.34, 5.54, 53.87], [2.38, 2.27, 53.89], [0.23, 2.35, 51.93], [0.19, 5.36, 51.91], [2.35, 5.39, 49.52], [2.38, 2.33, 49.51], [0.22, 2.34, 47.42], [0.2, 5.37, 47.42], [2.35, 5.37, 45.22], [2.38, 2.34, 45.22], [0.22, 2.34, 43.03], [0.2, 5.37, 43.03], [2.35, 5.37, 40.83], [2.38, 2.34, 40.83], [0.22, 2.34, 38.64], [0.2, 5.37, 38.64], [2.36, 5.39, 36.49], [2.39, 2.34, 36.59], [0.24, 2.32, 34.19], [0.2, 5.35, 34.18], [2.39, 5.43, 32.18], [2.4, 2.31, 32.26], [2.29, 11.6, 53.87], [2.33, 8.34, 53.89], [0.17, 8.41, 51.93], [0.14, 11.43, 51.91], [2.29, 11.45, 49.52], [2.33, 8.39, 49.51], [0.17, 8.4, 47.42], [0.14, 11.43, 47.42], [2.3, 11.43, 45.22], [2.32, 8.4, 45.22], [0.17, 8.4, 43.03], [0.14, 11.43, 43.03], [2.3, 11.43, 40.83], [2.32, 8.4, 40.83], [0.17, 8.4, 38.64], [0.14, 11.43, 38.64], [2.29, 11.42, 36.48], [2.31, 8.4, 36.53], [0.16, 8.4, 34.04], [0.16, 11.4, 34.17], [2.31, 11.58, 32.14], [2.29, 8.34, 32.07]], "relaxed_positions_A": [[2.31, 10.37, 6.59], [2.38, 4.96, 6.75], [3.85, 12.05, 7.44], [3.94, 3.3, 7.58], [0.33, 7.64, 7.64], [2.53, 1.57, 8.58], [1.75, 9.35, 8.68], [1.75, 6.02, 8.79], [0.17, 11.0, 9.5], [0.22, 4.33, 9.68], [4.12, 7.92, 11.58], [4.18, 1.18, 11.86], [2.62, 6.2, 12.42], [2.61, 2.86, 12.64], [1.81, 10.65, 12.69], [4.01, 4.59, 13.65], [0.4, 8.92, 13.7], [0.52, 0.13, 13.91], [1.97, 7.25, 14.48], [2.02, 1.86, 14.76], [2.17, 10.26, 16.57], [2.23, 4.88, 16.85], [3.68, 11.99, 17.42], [3.8, 3.2, 17.63], [0.18, 7.53, 17.68], [2.39, 1.47, 18.64], [1.59, 9.26, 18.69], [1.58, 5.93, 18.91], [0.02, 10.94, 19.47], [0.07, 4.2, 19.75], [4.12, 7.92, 21.56], [4.18, 1.18, 21.84], [2.62, 6.2, 22.41], [2.61, 2.86, 22.62], [1.81, 10.65, 22.67], [4.01, 4.59, 23.63], [0.4, 8.92, 23.68], [0.52, 0.13, 23.9], [1.97, 7.25, 24.46], [2.02, 1.86, 24.74], [2.32, 10.29, 26.63], [2.34, 4.89, 26.81], [3.82, 12.0, 27.45], [3.89, 3.22, 27.6], [0.3, 7.6, 27.77], [2.52, 1.48, 28.62], [1.77, 9.26, 28.78], [1.7, 5.92, 28.88], [0.17, 10.96, 29.56], [0.2, 4.2, 29.72], [2.33, 5.54, 53.85], [2.37, 2.27, 53.87], [0.21, 2.35, 51.91], [0.18, 5.36, 51.89], [2.33, 5.39, 49.5], [2.36, 2.33, 49.49], [0.21, 2.34, 47.4], [0.18, 5.37, 47.4], [2.33, 5.37, 45.2], [2.36, 2.34, 45.2], [0.21, 2.34, 43.01], [0.18, 5.37, 43.01], [2.33, 5.37, 40.81], [2.36, 2.34, 40.81], [0.21, 2.34, 38.62], [0.18, 5.37, 38.62], [2.34, 5.4, 36.52], [2.37, 2.33, 36.54], [0.22, 2.37, 34.18], [0.19, 5.4, 34.17], [2.38, 5.43, 32.21], [2.38, 2.36, 32.22], [2.27, 11.6, 53.85], [2.31, 8.33, 53.87], [0.15, 8.41, 51.91], [0.12, 11.42, 51.89], [2.28, 11.45, 49.5], [2.31, 8.39, 49.49], [0.15, 8.4, 47.4], [0.12, 11.43, 47.4], [2.28, 11.43, 45.2], [2.31, 8.4, 45.2], [0.15, 8.4, 43.01], [0.12, 11.43, 43.01], [2.28, 11.43, 40.81], [2.31, 8.4, 40.81], [0.15, 8.4, 38.62], [0.12, 11.43, 38.62], [2.28, 11.44, 36.51], [2.28, 8.39, 36.46], [0.14, 8.45, 34.02], [0.14, 11.45, 34.15], [2.28, 11.6, 32.16], [2.26, 8.4, 32.01]], "largest_force_eV_per_A": 0.042}, "notes_on_the_results": {"warnings": ["Spin–orbit coupling may close or invert PbSe's gap, so its edges may be out by a few tenths of an eV.", "The comparison with measurements had no search of the whole zone, and took every spin–orbit shift from r²SCAN, so it doesn't test how the edges of PbSe are found here."]}, "run_times": ["structure search with the learned potential PET-MAD and D3 (94 atoms): 196 s on 16 vCPUs (AMD EPYC).", "r²SCAN+rVV10 potentials and edges of a bulk crystal in our DFT code, 2 runs (2 to 20 atoms): 4 to 7 s each on 16 vCPUs (AMD EPYC).", "HSE06 band edges of a bulk crystal in our DFT code, 2 runs (2 to 20 atoms): 6 to 35 s each on 16 vCPUs (AMD EPYC).", "r²SCAN+rVV10 relaxation of a slab in our DFT code, 3 runs (44 to 94 atoms): 50 to 277 s each on 16 vCPUs (AMD EPYC).", "r²SCAN+rVV10 single point of a slab in our DFT code, 3 runs (44 to 94 atoms): 42 to 148 s each on 16 vCPUs (AMD EPYC, Intel Xeon).", "HSE06 band edges of As₂Se₃, at listed points and over the zone, in our DFT code (20 atoms): 42 s on 16 vCPUs (Intel Xeon).", "HSE06 band edges of PbSe, at listed points and over the zone, in our DFT code (2 atoms): 9 s on 16 vCPUs (Intel Xeon).", "HSE06 band edges of PbSe over the zone, without and with spin–orbit coupling, each started from r²SCAN, in our DFT code (2 atoms): 41 s on 16 vCPUs (Intel Xeon)."]}